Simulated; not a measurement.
{"series": "Diffusion of the Al interstitial along grain boundaries of CuAl2 (θ phase)", "what_changes": "the boundary", "about": "These values are gathered from the members' own records, and the series may have further members that aren't given here. A pair of members is compared in the methods that have both. The methods disagree on it if two put it in opposite orders, each by more than any stated margin, and it's otherwise too close to tell if one is within that margin. Signs are counted likewise. A percentage is null where the mean size is within the margin. Agreement between methods doesn't show that they're right.", "quantities": [{"quantity": "migration barrier in the easiest direction, in eV", "methods_and_checks": ["r²SCAN forms and saddles in the DFT code, from a learned potential's search, with the other methods as single points on those structures, scaled to their own lattices. They're at 0 K, with one defect in a small periodic cell. Each migration barrier counts from the lowest state in its own cell, so a boundary that binds the mover can have a higher one than the crystal and still carry more. A migration barrier leaves out the cost of forming the defect. Antisites weren't sought beside a guest, while one of the host's own defects stands for any small group that was found with that atom less or more. Too few measurements could be compared to pass or fail our migration barriers in conducting compounds. The mean error of r²SCAN was 1.56 eV for 3 loosely measured activation energies of guests in films of TiN (205% of their size, with all of ours too high). Such measurements disagree widely, and a film may have open gaps between its grains."], "members": [{"member": "(101)[010] symmetric tilt boundary", "note": "At the boundary its lowest form is Al on Cu and what that has displaced, which in r²SCAN is 0.04 eV under the lowest listed one with no antisite. In the perfect crystal its lowest form is Al on Cu and what that has displaced, which in r²SCAN is 0.69 eV under the lowest listed one with no antisite. For the Al interstitial, at the boundary: its lowest form has an atom on another element's site, and might come apart. ", "r²SCAN": 0.56, "PBEsol": 0.54, "RPBE": 0.47}, {"member": "(112)[1-10] symmetric tilt boundary", "note": "At the boundary its lowest form is Al on Cu and what that has displaced, which in r²SCAN is 0.39 eV under the lowest listed one with no antisite. In the perfect crystal its lowest form is Al on Cu and what that has displaced, which in r²SCAN is 0.69 eV under the lowest listed one with no antisite. For the Al interstitial, at the boundary: its lowest form has an atom on another element's site, and might come apart. For the Al interstitial, at the boundary: its route along [11-1] passes a form with an atom on another element's site, and such routes weren't sought systematically. For the Al interstitial, at the boundary: its highest hop along [11-1] moves 7 atoms at once, by 9.8 Å in all, in a cell only 9.8 Å wide, so its barrier may depend on that width.", "r²SCAN": 0.99, "PBEsol": 1.07, "RPBE": 0.85}, {"member": "Σ5 (310)[001] symmetric tilt boundary", "note": "In the perfect crystal its lowest form is Al on Cu and what that has displaced, which in r²SCAN is 0.69 eV under the lowest listed one with no antisite. For the Al interstitial, at the boundary: its highest hop along [001] moves 4 atoms at once, by 7.8 Å in all, in a cell only 9.6 Å wide, so its barrier may depend on that width.", "r²SCAN": 1.11, "PBEsol": 1.04, "RPBE": 0.87}, {"member": "(211) twin boundary", "note": "At the boundary its lowest form is Al on Cu and what that has displaced, which in r²SCAN is 0.69 eV under the lowest listed one with no antisite. In the perfect crystal its lowest form is Al on Cu and what that has displaced, which in r²SCAN is 0.69 eV under the lowest listed one with no antisite. For the Al interstitial, at the boundary: its lowest form has an atom on another element's site, and might come apart. For the Al interstitial, at the boundary: its highest hop along [01-1] moves 5 atoms at once, by 7.6 Å in all, in a cell only 8.4 Å wide, so its barrier may depend on that width.", "r²SCAN": 1.19, "PBEsol": 1.14, "RPBE": 0.97}, {"member": "metastable form of the Σ5 (310)[001] symmetric tilt boundary", "note": "At the boundary its lowest form is Al on Cu and what that has displaced, which in r²SCAN is 0.04 eV under the lowest listed one with no antisite. In the perfect crystal its lowest form is Al on Cu and what that has displaced, which in r²SCAN is 0.69 eV under the lowest listed one with no antisite. For the Al interstitial, at the boundary: the host can rebuild around it into a structure that is 0.40 eV lower in r²SCAN, at the relaxations' settings. That was set aside, so its forms here are only metastable, and a route through rebuilt ones might have a lower top. For the Al interstitial, at the boundary: its lowest form has an atom on another element's site, and might come apart.", "r²SCAN": 0.5, "PBEsol": 0.66, "RPBE": 0.5}], "agreement": {"margin": 0.05, "all methods": {"on_each_member's_sign": {"agree": 5, "disagree": 0}, "on_each_pair's_order": {"agree": 8, "disagree": 1, "too_close_to_tell": 1}}, "PBEsol against r²SCAN": {"on_each_member's_sign": {"agree": 5, "disagree": 0}, "on_each_pair's_order": {"agree": 8, "disagree": 1, "too_close_to_tell": 1}, "mean_difference": 0.02, "mean_absolute_difference_as_percent_of_the_mean_size": 8.7, "mean_absolute_difference_in_changes_between_members_as_percent_of_their_mean_size": 30.6}, "RPBE against r²SCAN": {"on_each_member's_sign": {"agree": 5, "disagree": 0}, "on_each_pair's_order": {"agree": 8, "disagree": 0, "too_close_to_tell": 2}, "mean_difference": -0.138, "mean_absolute_difference_as_percent_of_the_mean_size": 15.9, "mean_absolute_difference_in_changes_between_members_as_percent_of_their_mean_size": 31.6}}}, {"quantity": "segregation energy of the lowest state, in eV (negative where it's bound)", "methods_and_checks": ["r²SCAN forms and saddles in the DFT code, from a learned potential's search, with the other methods as single points on those structures, scaled to their own lattices. They're at 0 K, with one defect in a small periodic cell. Each migration barrier counts from the lowest state in its own cell, so a boundary that binds the mover can have a higher one than the crystal and still carry more. A migration barrier leaves out the cost of forming the defect. Antisites weren't sought beside a guest, while one of the host's own defects stands for any small group that was found with that atom less or more. Too few measurements could be compared to pass or fail our migration barriers in conducting compounds. The mean error of r²SCAN was 1.56 eV for 3 loosely measured activation energies of guests in films of TiN (205% of their size, with all of ours too high). Such measurements disagree widely, and a film may have open gaps between its grains."], "members": [{"member": "(101)[010] symmetric tilt boundary", "note": "At the boundary its lowest form is Al on Cu and what that has displaced, which in r²SCAN is 0.04 eV under the lowest listed one with no antisite. In the perfect crystal its lowest form is Al on Cu and what that has displaced, which in r²SCAN is 0.69 eV under the lowest listed one with no antisite. For the Al interstitial, at the boundary: its lowest form has an atom on another element's site, and might come apart. For the Al interstitial, in the perfect crystal: its lowest form has an atom on another element's site, and might come apart. ", "r²SCAN": -0.77, "PBEsol": -0.71, "RPBE": -0.65}, {"member": "(112)[1-10] symmetric tilt boundary", "note": "At the boundary its lowest form is Al on Cu and what that has displaced, which in r²SCAN is 0.39 eV under the lowest listed one with no antisite. In the perfect crystal its lowest form is Al on Cu and what that has displaced, which in r²SCAN is 0.69 eV under the lowest listed one with no antisite. For the Al interstitial, at the boundary: its lowest form has an atom on another element's site, and might come apart. For the Al interstitial, at the boundary: its route along [11-1] passes a form with an atom on another element's site, and such routes weren't sought systematically. For the Al interstitial, at the boundary: its highest hop along [11-1] moves 7 atoms at once, by 9.8 Å in all, in a cell only 9.8 Å wide, so its barrier may depend on that width. For the Al interstitial, in the perfect crystal: its lowest form has an atom on another element's site, and might come apart.", "r²SCAN": -1.08, "PBEsol": -1.1, "RPBE": -0.89}, {"member": "Σ5 (310)[001] symmetric tilt boundary", "note": "In the perfect crystal its lowest form is Al on Cu and what that has displaced, which in r²SCAN is 0.69 eV under the lowest listed one with no antisite. For the Al interstitial, at the boundary: its highest hop along [001] moves 4 atoms at once, by 7.8 Å in all, in a cell only 9.6 Å wide, so its barrier may depend on that width. For the Al interstitial, in the perfect crystal: its lowest form has an atom on another element's site, and might come apart.", "r²SCAN": -1.05, "PBEsol": -0.98, "RPBE": -0.87}, {"member": "(211) twin boundary", "note": "At the boundary its lowest form is Al on Cu and what that has displaced, which in r²SCAN is 0.69 eV under the lowest listed one with no antisite. In the perfect crystal its lowest form is Al on Cu and what that has displaced, which in r²SCAN is 0.69 eV under the lowest listed one with no antisite. For the Al interstitial, at the boundary: its lowest form has an atom on another element's site, and might come apart. For the Al interstitial, at the boundary: its highest hop along [01-1] moves 5 atoms at once, by 7.6 Å in all, in a cell only 8.4 Å wide, so its barrier may depend on that width. For the Al interstitial, in the perfect crystal: its lowest form has an atom on another element's site, and might come apart.", "r²SCAN": -0.74, "PBEsol": -0.7, "RPBE": -0.59}, {"member": "metastable form of the Σ5 (310)[001] symmetric tilt boundary", "note": "At the boundary its lowest form is Al on Cu and what that has displaced, which in r²SCAN is 0.04 eV under the lowest listed one with no antisite. In the perfect crystal its lowest form is Al on Cu and what that has displaced, which in r²SCAN is 0.69 eV under the lowest listed one with no antisite. For the Al interstitial, at the boundary: the host can rebuild around it into a structure that is 0.40 eV lower in r²SCAN, at the relaxations' settings. That was set aside, so its forms here are only metastable, and a route through rebuilt ones might have a lower top. For the Al interstitial, at the boundary: its lowest form has an atom on another element's site, and might come apart. For the Al interstitial, in the perfect crystal: its lowest form has an atom on another element's site, and might come apart.", "r²SCAN": -1.33, "PBEsol": -1.39, "RPBE": -1.15}], "agreement": {"margin": 0.05, "all methods": {"on_each_member's_sign": {"agree": 5, "disagree": 0}, "on_each_pair's_order": {"agree": 8, "disagree": 0, "too_close_to_tell": 2}}, "PBEsol against r²SCAN": {"on_each_member's_sign": {"agree": 5, "disagree": 0}, "on_each_pair's_order": {"agree": 8, "disagree": 0, "too_close_to_tell": 2}, "mean_difference": 0.018, "mean_absolute_difference_as_percent_of_the_mean_size": 5.0, "mean_absolute_difference_in_changes_between_members_as_percent_of_their_mean_size": 22.8}, "RPBE against r²SCAN": {"on_each_member's_sign": {"agree": 5, "disagree": 0}, "on_each_pair's_order": {"agree": 8, "disagree": 0, "too_close_to_tell": 2}, "mean_difference": 0.164, "mean_absolute_difference_as_percent_of_the_mean_size": 16.5, "mean_absolute_difference_in_changes_between_members_as_percent_of_their_mean_size": 11.4}}}, {"quantity": "migration barrier in the easiest direction less the perfect crystal's, in eV", "methods_and_checks": ["r²SCAN forms and saddles in the DFT code, from a learned potential's search, with the other methods as single points on those structures, scaled to their own lattices. They're at 0 K, with one defect in a small periodic cell. Each migration barrier counts from the lowest state in its own cell, so a boundary that binds the mover can have a higher one than the crystal and still carry more. A migration barrier leaves out the cost of forming the defect. Antisites weren't sought beside a guest, while one of the host's own defects stands for any small group that was found with that atom less or more. Too few measurements could be compared to pass or fail our migration barriers in conducting compounds. The mean error of r²SCAN was 1.56 eV for 3 loosely measured activation energies of guests in films of TiN (205% of their size, with all of ours too high). Such measurements disagree widely, and a film may have open gaps between its grains."], "members": [{"member": "(101)[010] symmetric tilt boundary", "note": "At the boundary its lowest form is Al on Cu and what that has displaced, which in r²SCAN is 0.04 eV under the lowest listed one with no antisite. In the perfect crystal its lowest form is Al on Cu and what that has displaced, which in r²SCAN is 0.69 eV under the lowest listed one with no antisite. For the Al interstitial, at the boundary: its lowest form has an atom on another element's site, and might come apart. For the Al interstitial, in the perfect crystal: its lowest form has an atom on another element's site, and might come apart. ", "r²SCAN": -0.33, "PBEsol": -0.33, "RPBE": -0.25}, {"member": "(112)[1-10] symmetric tilt boundary", "note": "At the boundary its lowest form is Al on Cu and what that has displaced, which in r²SCAN is 0.39 eV under the lowest listed one with no antisite. In the perfect crystal its lowest form is Al on Cu and what that has displaced, which in r²SCAN is 0.69 eV under the lowest listed one with no antisite. For the Al interstitial, at the boundary: its lowest form has an atom on another element's site, and might come apart. For the Al interstitial, at the boundary: its route along [11-1] passes a form with an atom on another element's site, and such routes weren't sought systematically. For the Al interstitial, at the boundary: its highest hop along [11-1] moves 7 atoms at once, by 9.8 Å in all, in a cell only 9.8 Å wide, so its barrier may depend on that width. For the Al interstitial, in the perfect crystal: its lowest form has an atom on another element's site, and might come apart.", "r²SCAN": 0.1, "PBEsol": 0.2, "RPBE": 0.13}, {"member": "Σ5 (310)[001] symmetric tilt boundary", "note": "In the perfect crystal its lowest form is Al on Cu and what that has displaced, which in r²SCAN is 0.69 eV under the lowest listed one with no antisite. For the Al interstitial, at the boundary: its highest hop along [001] moves 4 atoms at once, by 7.8 Å in all, in a cell only 9.6 Å wide, so its barrier may depend on that width. For the Al interstitial, in the perfect crystal: its lowest form has an atom on another element's site, and might come apart.", "r²SCAN": 0.22, "PBEsol": 0.16, "RPBE": 0.15}, {"member": "(211) twin boundary", "note": "At the boundary its lowest form is Al on Cu and what that has displaced, which in r²SCAN is 0.69 eV under the lowest listed one with no antisite. In the perfect crystal its lowest form is Al on Cu and what that has displaced, which in r²SCAN is 0.69 eV under the lowest listed one with no antisite. For the Al interstitial, at the boundary: its lowest form has an atom on another element's site, and might come apart. For the Al interstitial, at the boundary: its highest hop along [01-1] moves 5 atoms at once, by 7.6 Å in all, in a cell only 8.4 Å wide, so its barrier may depend on that width. For the Al interstitial, in the perfect crystal: its lowest form has an atom on another element's site, and might come apart.", "r²SCAN": 0.3, "PBEsol": 0.26, "RPBE": 0.25}, {"member": "metastable form of the Σ5 (310)[001] symmetric tilt boundary", "note": "At the boundary its lowest form is Al on Cu and what that has displaced, which in r²SCAN is 0.04 eV under the lowest listed one with no antisite. In the perfect crystal its lowest form is Al on Cu and what that has displaced, which in r²SCAN is 0.69 eV under the lowest listed one with no antisite. For the Al interstitial, at the boundary: the host can rebuild around it into a structure that is 0.40 eV lower in r²SCAN, at the relaxations' settings. That was set aside, so its forms here are only metastable, and a route through rebuilt ones might have a lower top. For the Al interstitial, at the boundary: its lowest form has an atom on another element's site, and might come apart. For the Al interstitial, in the perfect crystal: its lowest form has an atom on another element's site, and might come apart.", "r²SCAN": -0.39, "PBEsol": -0.22, "RPBE": -0.22}], "agreement": {"margin": 0.05, "all methods": {"on_each_member's_sign": {"agree": 5, "disagree": 0}, "on_each_pair's_order": {"agree": 8, "disagree": 1, "too_close_to_tell": 1}}, "PBEsol against r²SCAN": {"on_each_member's_sign": {"agree": 5, "disagree": 0}, "on_each_pair's_order": {"agree": 8, "disagree": 1, "too_close_to_tell": 1}, "mean_difference": 0.034, "mean_absolute_difference_as_percent_of_the_mean_size": 27.6, "mean_absolute_difference_in_changes_between_members_as_percent_of_their_mean_size": 31.1}, "RPBE against r²SCAN": {"on_each_member's_sign": {"agree": 5, "disagree": 0}, "on_each_pair's_order": {"agree": 8, "disagree": 0, "too_close_to_tell": 2}, "mean_difference": 0.032, "mean_absolute_difference_as_percent_of_the_mean_size": 29.9, "mean_absolute_difference_in_changes_between_members_as_percent_of_their_mean_size": 31.6}}}, {"quantity": "activation energy of that mover's dilute flux in the easiest direction less the perfect crystal's, in eV (with the segregation energy counted)", "methods_and_checks": ["r²SCAN forms and saddles in the DFT code, from a learned potential's search, with the other methods as single points on those structures, scaled to their own lattices. They're at 0 K, with one defect in a small periodic cell. Each migration barrier counts from the lowest state in its own cell, so a boundary that binds the mover can have a higher one than the crystal and still carry more. A migration barrier leaves out the cost of forming the defect. Antisites weren't sought beside a guest, while one of the host's own defects stands for any small group that was found with that atom less or more. Too few measurements could be compared to pass or fail our migration barriers in conducting compounds. The mean error of r²SCAN was 1.56 eV for 3 loosely measured activation energies of guests in films of TiN (205% of their size, with all of ours too high). Such measurements disagree widely, and a film may have open gaps between its grains."], "members": [{"member": "(101)[010] symmetric tilt boundary", "note": "At the boundary its lowest form is Al on Cu and what that has displaced, which in r²SCAN is 0.04 eV under the lowest listed one with no antisite. In the perfect crystal its lowest form is Al on Cu and what that has displaced, which in r²SCAN is 0.69 eV under the lowest listed one with no antisite. For the Al interstitial, at the boundary: its lowest form has an atom on another element's site, and might come apart. For the Al interstitial, in the perfect crystal: its lowest form has an atom on another element's site, and might come apart. ", "r²SCAN": -1.1, "PBEsol": -1.04, "RPBE": -0.9}, {"member": "(112)[1-10] symmetric tilt boundary", "note": "At the boundary its lowest form is Al on Cu and what that has displaced, which in r²SCAN is 0.39 eV under the lowest listed one with no antisite. In the perfect crystal its lowest form is Al on Cu and what that has displaced, which in r²SCAN is 0.69 eV under the lowest listed one with no antisite. For the Al interstitial, at the boundary: its lowest form has an atom on another element's site, and might come apart. For the Al interstitial, at the boundary: its route along [11-1] passes a form with an atom on another element's site, and such routes weren't sought systematically. For the Al interstitial, at the boundary: its highest hop along [11-1] moves 7 atoms at once, by 9.8 Å in all, in a cell only 9.8 Å wide, so its barrier may depend on that width. For the Al interstitial, in the perfect crystal: its lowest form has an atom on another element's site, and might come apart.", "r²SCAN": -0.98, "PBEsol": -0.9, "RPBE": -0.77}, {"member": "Σ5 (310)[001] symmetric tilt boundary", "note": "In the perfect crystal its lowest form is Al on Cu and what that has displaced, which in r²SCAN is 0.69 eV under the lowest listed one with no antisite. For the Al interstitial, at the boundary: its highest hop along [001] moves 4 atoms at once, by 7.8 Å in all, in a cell only 9.6 Å wide, so its barrier may depend on that width. For the Al interstitial, in the perfect crystal: its lowest form has an atom on another element's site, and might come apart.", "r²SCAN": -0.84, "PBEsol": -0.82, "RPBE": -0.72}, {"member": "(211) twin boundary", "note": "At the boundary its lowest form is Al on Cu and what that has displaced, which in r²SCAN is 0.69 eV under the lowest listed one with no antisite. In the perfect crystal its lowest form is Al on Cu and what that has displaced, which in r²SCAN is 0.69 eV under the lowest listed one with no antisite. For the Al interstitial, at the boundary: its lowest form has an atom on another element's site, and might come apart. For the Al interstitial, at the boundary: its highest hop along [01-1] moves 5 atoms at once, by 7.6 Å in all, in a cell only 8.4 Å wide, so its barrier may depend on that width. For the Al interstitial, in the perfect crystal: its lowest form has an atom on another element's site, and might come apart.", "r²SCAN": -0.44, "PBEsol": -0.44, "RPBE": -0.34}, {"member": "metastable form of the Σ5 (310)[001] symmetric tilt boundary", "note": "At the boundary its lowest form is Al on Cu and what that has displaced, which in r²SCAN is 0.04 eV under the lowest listed one with no antisite. In the perfect crystal its lowest form is Al on Cu and what that has displaced, which in r²SCAN is 0.69 eV under the lowest listed one with no antisite. For the Al interstitial, at the boundary: the host can rebuild around it into a structure that is 0.40 eV lower in r²SCAN, at the relaxations' settings. That was set aside, so its forms here are only metastable, and a route through rebuilt ones might have a lower top. For the Al interstitial, at the boundary: its lowest form has an atom on another element's site, and might come apart. For the Al interstitial, in the perfect crystal: its lowest form has an atom on another element's site, and might come apart.", "r²SCAN": -1.72, "PBEsol": -1.61, "RPBE": -1.37}], "agreement": {"margin": 0.05, "all methods": {"on_each_member's_sign": {"agree": 5, "disagree": 0}, "on_each_pair's_order": {"agree": 9, "disagree": 0, "too_close_to_tell": 1}}, "PBEsol against r²SCAN": {"on_each_member's_sign": {"agree": 5, "disagree": 0}, "on_each_pair's_order": {"agree": 10, "disagree": 0}, "mean_difference": 0.054, "mean_absolute_difference_as_percent_of_the_mean_size": 5.3, "mean_absolute_difference_in_changes_between_members_as_percent_of_their_mean_size": 9.9}, "RPBE against r²SCAN": {"on_each_member's_sign": {"agree": 5, "disagree": 0}, "on_each_pair's_order": {"agree": 9, "disagree": 0, "too_close_to_tell": 1}, "mean_difference": 0.196, "mean_absolute_difference_as_percent_of_the_mean_size": 19.3, "mean_absolute_difference_in_changes_between_members_as_percent_of_their_mean_size": 20.9}}}]}